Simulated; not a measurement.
{"formula": "Ti5PdPt2", "space_group": "P-4m2", "property": "Bader charges", "method": {"name": "r²SCAN, with Bader's analysis of the density", "program": "our DFT code", "known_error": "In our tests on over 100 crystals, our DFT code's and VASP's mean charges of an element differed by 0.01 e in the median, and by about 0.3 e at most, in perchlorates, where our DFT code's match a calculation with all the electrons."}, "notes": ["Sites are numbered by element in the order of the structure's list, and are given only where an element's atoms differ by 0.05 e or more.", "A Bader charge is not an oxidation state: in a salt it's usually smaller, and in an alloy it also counts how the atoms share the space.", "Our own script averages the atoms' charges, and gives any maximum of the density on a bond between two like atoms of a non-metal or metalloid to those atoms.", "Electrons between the atoms, as in an electride, count as an atom's unless the density has a maximum there.", "The values leave out spin–orbit coupling."], "values": {"mean_charges_e": {"Ti": 1.13, "Pd": -1.1, "Pt": -2.27}, "charges_of_unlike_sites_e": {"Ti1": 1.45, "Ti2": 1.05}, "mean_basin_volumes_Å3": {"Ti": 11.0, "Pd": 19.9, "Pt": 25.1}}, "structure": {"cell": {"a": 4.976, "c": 5.04}, "sites": [["Ti", "1a", 0, 0, 0], ["Ti", "4k", 0.2555, 0.5, 0.2627], ["Pd", "1d", 0, 0, 0.5], ["Pt", "2g", 0, 0.5, 0.7782]], "relaxed_in": "r²SCAN", "starting_structure": "a guess, made by putting other elements into another crystal's structure, and relaxing or resizing it with learned potentials"}, "ground_state": {"method": "r²SCAN", "program": "our DFT code", "energy_above_hull_meV_per_atom": 0, "magnetic_order": "none"}, "run_times": {"this_property": ["Our DFT code, r²SCAN single point with Bader charges (8 atoms, 686 k-points): 30 s on 4 vCPUs (AMD EPYC)."]}}